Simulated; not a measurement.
{"formula": "BaAgSbSe3", "space_group": "C2/c", "property": "band gap", "method": {"name": "HSE06, without phonons or spin–orbit coupling, but for the values that name the coupling", "program": "dft", "known_error": "In our tests on 80 compounds of Cu or Ag, HSE06 missed the measured gap by 0.35 eV on average, and was usually too narrow."}, "notes": ["HSE06's band edges were sought on its k-mesh, at points where the ground state's bands lie at or near their edges, and where its own levels pointed to a narrower gap. So a place that symmetry doesn't fix is usually taken from those bands, and is only rough.", "The change that spin–orbit coupling makes to the gap is from HSE06 made self-consistent with it.", "Coordinates of k are in the reciprocal axes of the conventional cell."], "values": {"band_gap_eV": 1.73, "gap_type": "indirect", "valence_top_at": "zone-boundary point k = (1, 0, −0.5)", "conduction_bottom_at": "zone-boundary point k = (0.5, 0.5, −0.5)", "least_direct_gap_eV": 1.76, "least_direct_gap_at": "near k = (0.97, 0, −0.42)", "band_gap_with_spin_orbit_eV": 1.72, "gap_type_with_spin_orbit": "indirect, but nearly direct", "least_direct_gap_with_spin_orbit_eV": 1.74}, "structure": {"cell": {"a": 9.806, "b": 8.183, "c": 17.863, "beta": 101.87}, "sites": [["Ag", "4e", 0, 0.0575, 0.25], ["Ag", "4e", 0, 0.6952, 0.25], ["Ba", "8f", 0.1725, 0.3762, 0.1102], ["Sb", "8f", 0.1735, 0.1509, 0.5782], ["Se", "8f", 0.0216, 0.041, 0.3969], ["Se", "8f", 0.1325, 0.4382, 0.9169], ["Se", "8f", 0.2392, 0.2758, 0.716]], "relaxed_in": "r²SCAN+rVV10", "starting_structure": "a guess, made by putting other elements into another crystal's structure, and relaxing or resizing it with learned potentials"}, "ground_state": {"method": "r²SCAN+rVV10", "program": "dft", "energy_above_hull_meV_per_atom": 6, "band_gap_eV": 1.29, "band_gap_with_spin_orbit_eV": 1.27, "magnetic_order": "none"}, "run_times": {"this_property": ["HSE06 single point with band energies (24 atoms, 18 k-points, bands at 4 k-points): 61 s on 32 vCPUs (AMD EPYC).", "HSE06 single point with band energies (24 atoms, 9 k-points, bands at 4 k-points): 50 s on 16 vCPUs (AMD EPYC).", "HSE06+SOC single point with band energies (24 atoms, 9 k-points, bands at 4 k-points): 5.2 min on 32 vCPUs (AMD EPYC).", "Together these used 3.5 vCPU-hours."]}}